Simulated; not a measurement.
{"subject": "a clean grain boundary", "material": "TaC (rock salt)", "boundary": "Σ5 (310)[001] symmetric tilt boundary", "method": "Plane-wave PAW DFT in our DFT code, at 0 K, without vibrations or spin–orbit coupling. The cell is a periodic bicrystal of 68 atoms, with two equivalent boundaries about 13 Å apart. r²SCAN relaxed its atoms (to 0.01 eV/Å, from a shaken start in place of the program's test for saddles) and its third vector, with the other two held at r²SCAN's bulk lattice. The boundary's energy is the bicrystal's excess over the perfect crystal, on the same k-points in the plane. The work of separation is the energy to part one boundary into two faces in the same repeat, so it has no plastic work and no larger reconstruction. The faces are as the cut leaves them, and may keep part of the boundary. r²SCAN relaxed the faces on a coarser mesh, and their energy is on the bicrystal's. The values in PBEsol and RPBE are single points on r²SCAN's structures, scaled evenly to each method's own bulk volume. The bicrystal's mesh has 108 k-points, a Gaussian smearing of 0.15 eV is extrapolated to none, and the smooth cutoff's middle is 450 eV in r²SCAN, 450 eV in PBEsol and 450 eV in RPBE. The search for lower electronic states was on for these energies.", "search": "Potentials only proposed the structures. 1,291 trials, many with annealing, varied the grains' slide and the boundary's number of atoms, in repeats of up to 2 coincidence cells, at the crystal's own composition. Most ran on the learned potential NEP89, and the learned potential PET-MAD ranked the best. The first two searches, which were independent, ended on the same energy. r²SCAN relaxed 5 candidates, and this is the lowest that ended soundly, or the simplest within 0.003 J/m² plus 0.7% of it. The cut is the weakest that the potential found among 34 flat and wavy ones.", "lab_check": "Our energies of conducting compounds' boundaries have no lab check, as we found no usable measurement.", "our_tests": "These are of samples from all our crystals. Of 62 boundaries searched again, about three times as long and from other seeds, 4 fell by 3 to 5% in energy and no other by over 1%. In 30, grains 1.7 times as thick changed the energy by 1.3% on average (at most 6.5%), and the excess volume by 0.03 Å (10% of its mean). Relaxing 13 again, with no symmetry and the program's own tolerances and test for saddles, left 12 within 0.5%, while one grain of the other transformed. On six, VASP's r²SCAN was within 3% of our DFT code's in the work of separation, and in the energy within 4%, or 0.003 J/m² for a twin of 0.02.", "doubts": ["Its work of separation is an upper bound, as a larger repeat or a further search may find a weaker cut."], "geometry": {"relation": "The upper grain is the lower one turned by 180° about the boundary's normal.", "disorientation_deg": 36.9, "lower_grain's_directions": {"x": "[001]", "y": "[1-30]"}, "r²SCAN_lattice_constants_A": [4.462, 4.462, 4.462], "in_series": ["symmetric tilt about [001], at 36.9° (the tilt angle, which is 0° on (100))", "the misorientation of the (310) twin, on other planes through [001], at 0.0° (the plane's inclination to (310))"]}, "boundary_energy_J_m2": {"r²SCAN": 2.059, "PBEsol": 2.438, "RPBE": 1.803}, "work_of_separation_J_m2": {"r²SCAN": 2.44, "PBEsol": 2.51, "RPBE": 1.97}, "agreement": "The methods agree on the sign of the boundary's energy, and span 31% of r²SCAN's value. The methods agree on the sign of the work of separation, and span 22% of r²SCAN's value.", "r²SCAN_plain_faces": {"about": "r²SCAN relaxed the perfect crystal's slab, 14 Å thick or more and in its smallest repeat, at the flat cut on this plane that the potential found weakest. Where the grains' planes differ, it's the mean of their two slabs. The work to those faces is the work of that cleaving less the boundary's energy.", "work_of_cleaving_the_perfect_crystal_J_m2": 4.47, "work_of_separation_to_those_faces_J_m2": 2.41}, "r²SCAN_form": {"about": "A bond joins unlike atoms within 2.79 Å, so any between like atoms go uncounted. An atom is disturbed if its nearest shells, of twelve or more atoms, lie, as a root mean square, over a tenth of the shortest bond from their places in either grain. A hole's radius is the distance from its middle to the nearest nucleus. Counts are for one boundary.", "excess_volume_A3_per_A2": 1.33, "repeat_in_coincidence_cells": 1, "repeat's_area_A2": 31.5, "the_boundary's_plane_is": "a glide plane", "disturbed_atoms_per_nm2": 50.8, "net_bonds_missing_per_nm2": 19.1, "bonds_cut_in_separation_per_nm2": 6.4, "shortest_distances_A": {"bicrystal": {"C–C": 3.05, "C–Ta": 2.06, "Ta–Ta": 3.05}, "bulk": {"C–C": 3.16, "C–Ta": 2.23, "Ta–Ta": 3.16}}, "roomiest_hole's_radius_A": {"bicrystal": 2.82, "bulk": 1.93}}, "r²SCAN_sites": {"about": "The 10 most disturbed of the boundary's unlike sites, and then the bulk's.", "columns": ["element", "height_over_the_boundary_A", "in_each_repeat", "bonds", "shortest_bond_A", "mean_bond_A", "voronoi_volume_A3", "bader_charge_e"], "rows": [["Ta", 1.06, 2, 5, 2.06, 2.17, 13.4, 1.93], ["C", 1.04, 2, 5, 2.11, 2.2, 14.2, -1.88], ["Ta", 1.89, 2, 5, 2.06, 2.19, 13.3, 1.94], ["Ta", 2.54, 2, 5, 2.09, 2.2, 14.7, 1.87], ["C", 1.64, 2, 5, 2.06, 2.22, 15.2, -1.87], ["C", 2.38, 2, 5, 2.11, 2.21, 16.2, -1.87], ["Ta", 3.01, 2, 6, 2.11, 2.24, 11.1, 2.06], ["C", 3.1, 2, 6, 2.22, 2.24, 11.3, -2.05], ["Ta", 3.88, 2, 6, 2.2, 2.26, 11.4, 1.89], ["Ta", 4.61, 2, 6, 2.18, 2.24, 11.2, 1.93], ["Ta", "bulk", null, 6, 2.23, 2.23, 11.1, 2.01], ["C", "bulk", null, 6, 2.23, 2.23, 11.1, -2.01]]}, "r²SCAN_other_forms": [{"repeat_in_coincidence_cells": 1, "boundary_energy_J_m2": 2.091, "excess_volume_A3_per_A2": 0.67}, {"repeat_in_coincidence_cells": 2, "boundary_energy_J_m2": 2.381, "excess_volume_A3_per_A2": 0.58}], "r²SCAN_structure": {"about": "The relaxed bicrystal, in Cartesian Å. One boundary lies at z = 13.32, and the other at about 0.", "cell": [[4.462, 0.0, 0.0], [0.0, 7.055, 0.0], [0.0, 0.0, 26.64]], "atoms": ["C 1.12 2.78 1.04", "Ta 3.35 2.64 1.06", "C 3.35 0.66 1.64", "Ta 1.12 0.67 1.89", "C 1.12 5.66 2.38", "Ta 3.35 5.75 2.54", "Ta 1.12 3.64 3.01", "C 3.35 3.55 3.10", "C 1.12 1.42 3.81", "Ta 3.35 1.46 3.88", "C 3.35 6.35 4.54", "Ta 1.12 6.32 4.61", "Ta 3.35 4.22 5.23", "C 1.12 4.23 5.25", "Ta 1.12 2.12 5.87", "C 3.35 2.12 5.98", "C 1.12 0.00 6.66", "Ta 3.35 0.00 6.66", "C 3.35 4.93 7.34", "Ta 1.12 4.94 7.45", "C 1.12 2.82 8.07", "Ta 3.35 2.84 8.09", "Ta 1.12 0.73 8.71", "C 3.35 0.70 8.78", "Ta 3.35 5.60 9.44", "C 1.12 5.63 9.51", "C 3.35 3.50 10.22", "Ta 1.12 3.41 10.31", "Ta 3.35 1.31 10.78", "C 1.12 1.40 10.94", "Ta 1.12 6.38 11.43", "C 3.35 6.39 11.68", "Ta 3.35 4.41 12.26", "C 1.12 4.28 12.28", "C 3.35 4.28 14.36", "Ta 1.12 4.41 14.38", "C 1.12 6.39 14.96", "Ta 3.35 6.38 15.21", "C 3.35 1.40 15.70", "Ta 1.12 1.31 15.86", "Ta 3.35 3.41 16.33", "C 1.12 3.50 16.42", "C 3.35 5.63 17.13", "Ta 1.12 5.60 17.20", "C 1.12 0.70 17.86", "Ta 3.35 0.73 17.93", "Ta 1.12 2.84 18.55", "C 3.35 2.82 18.57", "Ta 3.35 4.94 19.19", "C 1.12 4.93 19.30", "C 3.35 0.00 19.98", "Ta 1.12 0.00 19.98", "C 1.12 2.12 20.66", "Ta 3.35 2.12 20.77", "C 3.35 4.23 21.39", "Ta 1.12 4.22 21.41", "Ta 3.35 6.32 22.03", "C 1.12 6.35 22.10", "Ta 1.12 1.46 22.76", "C 3.35 1.42 22.83", "C 1.12 3.55 23.54", "Ta 3.35 3.64 23.63", "Ta 1.12 5.75 24.10", "C 3.35 5.66 24.26", "Ta 3.35 0.67 24.75", "C 1.12 0.66 25.00", "Ta 1.12 2.64 25.58", "C 3.35 2.78 25.60"]}, "run_times": ["search for the boundary's low forms, on the learned potential NEP89 (in LAMMPS) and the learned potential PET-MAD, 2 runs: 654 to 756 s each on 16 vCPUs (AMD EPYC, Intel Xeon).", "r²SCAN relaxation of the bulk, in our DFT code (2 atoms): 16 s on 16 vCPUs (AMD EPYC).", "r²SCAN relaxation of one form of the boundary, with single points of it and of the perfect crystal, in our DFT code, 2 runs (68 to 72 atoms): 235 to 392 s each on 16 vCPUs (AMD EPYC, Intel Xeon).", "r²SCAN relaxation of one form of the boundary, with single points of it and of the perfect crystal, in our DFT code, 2 runs (152 atoms): 1,692 to 2,629 s each on 32 vCPUs (Intel Xeon).", "r²SCAN relaxation of one form of the boundary, with single points of it and of the perfect crystal, in our DFT code (136 atoms): 46 s on one H100.", "r²SCAN single points of the bicrystal and the perfect crystal, in our DFT code, 3 runs (68 to 136 atoms): 41 to 88 s each on one H100.", "search for the weakest cut, on the learned potential PET-MAD (68 atoms): 86 s on 16 vCPUs (AMD EPYC).", "r²SCAN relaxation and single point of the cleaved cell, in our DFT code, 2 runs (40 to 68 atoms): 24 to 60 s each on one H100.", "PBEsol relaxation of the bulk, in our DFT code (2 atoms): 16 s on 16 vCPUs (AMD EPYC).", "PBEsol single points of the bicrystal and the perfect crystal, in our DFT code (68 atoms): 41 s on one H100.", "PBEsol single point of the cleaved cell, in our DFT code (68 atoms): 42 s on one H100.", "RPBE relaxation of the bulk, in our DFT code (2 atoms): 18 s on 16 vCPUs (AMD EPYC).", "RPBE single points of the bicrystal and the perfect crystal, in our DFT code (68 atoms): 24 s on one H100.", "RPBE single point of the cleaved cell, in our DFT code (68 atoms): 35 s on one H100.", "search for the perfect crystal's weakest flat cut, on the learned potential PET-MAD (40 atoms): 16 s on 8 vCPUs (Intel Xeon)."]}